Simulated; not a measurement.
{"property": "segregation of a dopant, solute or vacancy to a planar fault", "host": "GaP", "host_structure": "zinc-blende", "fault": "antiphase boundary on (1 1 0)", "guest": "Mg on a site of Ga, at a charge of −1", "series": ["Guests on sites of Ga at the antiphase boundary on (1 1 0) in zinc-blende GaP"], "definition": "A segregation energy is that of the cell with the guest at a site, less that with it at the reference, 8.7 Å from the fault's middle. A negative one means that the fault binds the guest. The two elements change places across the boundary, so that as built like atoms bond, as many of each. As the clean fault relaxed, its two sides moved 0.4 Å sideways from the ideal structure's. The cell has a uniform background of opposite charge, and no free carriers. The record is for this charge alone, which needn't be the stable one.", "method": "r²SCAN in VASP 6.6.1, with plane waves and PAW, in a fixed periodic cell of 216 sites, in which the faults lie 17 Å apart and the guest 10.9 Å from its images. The learned potential PET-MAD, which knows no charge, relaxed 20 starts, with the guest or its neighbours pushed off each site. r²SCAN relaxed every atom, from each ideal site, shaken and without symmetry. It took the PAW files P, Ga and Mg, and our own optimiser moved the atoms. Any Bader charges are critic2's, on VASP's grid, and any moments are within the PAW spheres. The plane waves had a cutoff of 350 eV, with Gaussian smearing of 0.01 eV, and energies are taken to zero width. The k-mesh was 2×2×1, shifted off Γ. Each final structure was run with and without spin, unless it had closed shells and a gap of over 0.4 eV, and the lower state kept. HSE06 and PBEsol repeated the main sites as single points on r²SCAN's structures, at 350 and 350 eV. The structures were scaled by 1.001 for PBEsol, which brings the pure host to that functional's own volume. HSE06 began from r²SCAN's spin, at the one k-point (¼, ¼, ¼) and with a coarser grid for the orbitals, and its energies add r²SCAN's change from those to its own mesh and grid. There is no spin–orbit coupling, and no vibration or temperature. Neighbours are listed out to 2.89 Å, or to 1.22 times the nearest one's distance if that is more. The clean fault's and the perfect crystal's values are from smaller cells, with their own meshes and cutoffs. VASP's warning BRMIX is harmless where it comes from starting a charged cell with neutral atoms' densities.", "known_errors": "No segregation energy has been checked against a measurement. Wider or longer cells moved ten guests' energies by 0.003 eV (3%) on average, and at most by 0.019. A search with about three times the starts, and harder shakes, changed one of 32 cases drawn at random by over 0.01 eV: an interstitial H, by 0.08. None of those guests had a lone pair. Any checks and tests that are quoted were made in another program, our DFT code, on like cells. On 33 cases in semiconductors, the two programs' segregation energies differed on average by 0.005 eV (2%) in r²SCAN and 0.004 (2%) in HSE06, and at most by 0.04 of 1.5 eV.", "doubts": ["Some of these results are doubtful; see the notes after them."], "segregation_energy_on_the_site_nearest_the_fault's_middle_eV": {"r2SCAN": 0.638, "HSE06": 0.629, "PBEsol": 0.532}, "agreement": "The methods agree on the sign. They span 0.106, or 18% of their mean size.", "lowest_site_near_the_fault": {"height_ang": -2.88, "segregation_energy_eV": {"r2SCAN": -0.144, "HSE06": -0.147, "PBEsol": -0.145}}, "sites": [{"height_ang": -0.92, "segregation_energy_eV": {"r2SCAN": 0.638, "HSE06": 0.629, "PBEsol": 0.532}, "r2SCAN": {"without_the_guest": {"neighbours_ang": "1 P at 2.362, 2 P at 2.398, 1 Ga at 2.407"}, "neighbours_ang": "1 P at 2.443, 2 P at 2.464, 1 Ga at 2.512", "move_off_the_site_ang": 0.14, "bader_charge_e": 1.5, "gap_on_a_mesh_that_misses_the_band_edges_eV": 1.17}}, {"height_ang": -2.88, "segregation_energy_eV": {"r2SCAN": -0.144, "HSE06": -0.147, "PBEsol": -0.145}, "r2SCAN": {"without_the_guest": {"neighbours_ang": "2 P at 2.364, 1 P at 2.380, 1 P at 2.406"}, "neighbours_ang": "2 P at 2.458, 1 P at 2.478, 1 P at 2.499", "move_off_the_site_ang": 0.02, "bader_charge_e": 1.6, "gap_on_a_mesh_that_misses_the_band_edges_eV": 1.41}}, {"height_ang": -4.86, "segregation_energy_eV": {"r2SCAN": 0.03}, "r2SCAN": {"without_the_guest": {"neighbours_ang": "1 P at 2.353, 1 P at 2.359, 2 P at 2.367"}, "neighbours_ang": "4 P at 2.455", "move_off_the_site_ang": 0.0, "bader_charge_e": 1.5, "gap_on_a_mesh_that_misses_the_band_edges_eV": 1.47}}, {"height_ang": -6.76, "segregation_energy_eV": {"r2SCAN": -0.076}, "r2SCAN": {"without_the_guest": {"neighbours_ang": "2 P at 2.367, 2 P at 2.375"}, "neighbours_ang": "2 P at 2.459, 1 P at 2.472, 1 P at 2.477", "move_off_the_site_ang": 0.02, "bader_charge_e": 1.6, "gap_on_a_mesh_that_misses_the_band_edges_eV": 1.57}}, {"height_ang": 8.7, "role": "the reference", "stands_at_eV": 0.0, "r2SCAN": {"without_the_guest": {"neighbours_ang": "2 P at 2.361, 2 P at 2.368"}, "neighbours_ang": "4 P at 2.457", "move_off_the_site_ang": 0.0, "bader_charge_e": 1.5, "gap_on_a_mesh_that_misses_the_band_edges_eV": 1.64}}], "clean_fault_r2SCAN": {"energy_mJ_per_m2": 569, "expansion_along_the_normal_ang": 0.016, "volume_for_each_site_ang3": 20.44}, "perfect_crystal_r2SCAN": {"space_group": "F-43m (216)", "unstrained_cell_to_which_the_indices_refer": {"a_ang": 5.466, "b_ang": 5.466, "c_ang": 5.466, "alpha": 90.0, "beta": 90.0, "gamma": 90.0}, "bulk_modulus_at_fixed_shape_and_sites_GPa": 91, "unstrained_gap_on_its_own_denser_mesh_eV": 1.9}, "structures_r2SCAN": {"about": "The atoms are those nearest the guest, in Å from it, with z along the fault's normal.", "cell_ang": [[0.0, 10.933, 0.0], [-11.596, 0.0, 0.0], [0.0, 0.0, 34.819]], "at_a_height_of_-0.92_ang": ["Mg 0.000 0.000 0.000", "P 0.001 -1.395 -2.005", "P 2.022 1.408 0.069", "P -2.021 1.408 0.069", "Ga 0.001 -1.648 1.895", "P 1.957 2.444 2.006", "P -1.955 2.444 2.006", "Ga -1.924 -2.702 -1.863", "Ga 1.926 -2.701 -1.864", "Ga 0.001 0.007 -3.851", "Ga -3.862 -0.072 0.115", "Ga 3.863 -0.072 0.115", "Ga -1.961 2.810 -1.842", "Ga 1.963 2.810 -1.842", "P 0.001 -0.427 3.960", "P -1.935 -3.084 2.018", "P 1.937 -3.083 2.017", "Ga 0.001 3.827 1.956"], "at_the_reference": ["Mg 0.000 0.000 0.000", "P -1.996 -1.431 0.000", "P 1.997 -1.431 0.000", "P 0.001 1.428 -2.000", "P 0.000 1.428 2.000", "Ga 0.001 0.025 -3.854", "Ga 0.000 0.025 3.854", "Ga 3.859 -0.034 0.000", "Ga -3.858 -0.033 0.000", "Ga -1.921 2.745 -1.967", "Ga 1.923 2.745 -1.967", "Ga 1.922 2.746 1.967", "Ga -1.921 2.746 1.967", "Ga -1.956 -2.753 -1.927", "Ga -1.956 -2.753 1.927", "Ga 1.957 -2.753 -1.927", "Ga 1.957 -2.753 1.927"]}, "notes_on_the_results": {"doubts": ["The two farthest sites differ by 0.076 eV, or 12% of the largest energy near the fault, so the reference is that uncertain."]}, "run_times": ["r²SCAN relaxation of the perfect crystal, in VASP (2 atoms): 101 s on 16 vCPUs (AMD EPYC).", "a search of a boundary's structures on the learned potential PET-MAD (36 atoms): 53 s on 16 vCPUs (AMD EPYC).", "r²SCAN relaxation of a fault, with single points of it and of the perfect crystal, in VASP (36 atoms): 2,203 s on 32 vCPUs (AMD EPYC).", "a search of a guest's sites and forms on the learned potential PET-MAD (216 atoms): 103 s on 16 vCPUs (Intel Xeon).", "r²SCAN runs of the wide cell without a guest, in VASP, 2 runs (216 atoms): 513 to 2,933 s each on 32 vCPUs (AMD EPYC).", "r²SCAN relaxation and single point of a guest at one site, in VASP, 5 runs (216 atoms): 1,560 to 2,577 s each on 32 vCPUs (AMD EPYC, Intel Xeon).", "HSE06 single points on r²SCAN's structures, in VASP, 3 runs (216 atoms): 2,607 to 7,546 s each on 32 vCPUs (AMD EPYC, Intel Xeon).", "PBEsol search for the perfect crystal's volume, in VASP (2 atoms): 11 s on 16 vCPUs (AMD EPYC).", "PBEsol single points on r²SCAN's structures, in VASP, 3 runs (216 atoms): 277 to 328 s each on 32 vCPUs (AMD EPYC)."]}